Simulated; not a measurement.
{"material": "amorphous Si₉₀Ta₁₀ oxide", "family": "silicate, aluminate and oxynitride glasses", "design": {"Al": 0, "Mg": 0, "Sr": 0, "La": 0, "Y": 0, "Sc": 0, "Ta": 10, "Ti": 0, "nitrogen": 0}, "nominal_atomic_percent": {"Si": 29.51, "Ta": 3.28, "O": 67.21}, "method": "One small cell of this glass, which a learned potential quenched from the melt. r²SCAN in the DFT code relaxed the atoms without spin, in a cell whose volume the potential had set, and HSE06 was run on the result. A gap lies between a cell's highest filled and lowest empty levels at Γ, so tail and defect states count. The formation energy is from the elements' crystals and O₂ and N₂ molecules, with no correction. The quench is many orders of magnitude faster than any real melt's, and the glass has no hydrogen or pores, so a deposited film may be denser or lighter. This composition may crystallise or unmix when it is really melted.", "check_against_measurements": "None of these values has been checked against measurements.", "atoms_in_the_cell": {"O": 54, "Si": 22, "Ta": 4}, "shows_crystalline_order": false, "formation_energy_ev_per_atom": -2.911, "r2scan_gap_ev": 4.603, "hse06_gap_ev": 5.739, "relaxation": {"converged": true, "steps": 7, "energy_change_ev": -0.135, "largest_force_left_ev_per_angstrom": 0.039}, "structure_from_the_learned_potential": {"cubic_cell_side_angstrom": 10.725, "positions_angstrom": {"O": [[1.364, 5.536, 3.624], [8.802, 10.018, 6.973], [5.271, 4.789, 5.626], [8.36, 1.935, 10.711], [0.412, 10.205, 3.651], [8.416, 6.737, 0.808], [3.659, 1.053, 8.954], [4.596, 10.46, 2.457], [9.322, 0.793, 4.674], [1.2, 3.203, 7.626], [4.181, 7.359, 9.366], [9.474, 5.14, 3.322], [1.795, 8.087, 10.224], [4.481, 6.998, 6.734], [3.76, 6.369, 4.186], [5.003, 1.856, 4.78], [4.508, 2.764, 7.233], [8.661, 7.826, 3.203], [7.265, 0.193, 9.03], [6.874, 0.879, 3.314], [6.274, 6.068, 8.528], [3.513, 0.433, 6.417], [8.767, 5.326, 9.246], [6.775, 9.237, 1.807], [2.945, 9.359, 8.289], [2.399, 6.688, 1.607], [6.089, 8.66, 8.108], [2.083, 9.984, 1.759], [0.006, 1.972, 9.624], [7.245, 1.166, 6.006], [7.743, 4.855, 6.801], [9.714, 1.732, 7.137], [7.181, 3.334, 4.6], [1.96, 8.128, 3.685], [6.211, 0.788, 0.732], [0.134, 6.179, 0.016], [0.335, 4.055, 5.387], [2.58, 2.667, 5.414], [3.676, 3.561, 9.7], [10.252, 1.769, 2.339], [9.994, 6.554, 5.147], [7.294, 6.02, 4.537], [0.228, 8.227, 1.667], [1.272, 0.577, 7.812], [5.986, 2.39, 9.425], [9.306, 4.237, 0.769], [8.634, 8.962, 10.191], [1.123, 3.425, 0.787], [2.671, 5.11, 6.301], [3.924, 9.613, 0.029], [3.26, 1.388, 0.95], [9.158, 10.269, 2.086], [3.798, 4.156, 1.987], [8.4, 7.405, 7.758]], "Si": [[9.307, 5.658, 0.018], [4.493, 2.452, 8.824], [6.869, 4.711, 5.416], [1.149, 7.222, 0.674], [10.72, 5.262, 4.396], [3.492, 10.555, 1.282], [6.164, 10.725, 2.132], [4.029, 5.817, 5.706], [8.805, 0.744, 6.214], [2.466, 6.633, 3.258], [2.832, 0.164, 7.861], [5.241, 7.262, 8.146], [3.922, 1.935, 5.945], [8.746, 6.473, 4.034], [1.161, 9.142, 2.743], [0.329, 1.881, 8.046], [7.834, 5.907, 8.057], [3.22, 8.61, 9.69], [9.902, 0.441, 3.221], [1.717, 3.793, 6.201], [6.606, 1.807, 4.647], [6.985, 1.324, 10.144]], "Ta": [[7.899, 9.195, 8.436], [2.975, 3.234, 0.739], [10.067, 2.56, 0.612], [8.487, 8.592, 1.43]]}}, "structure_relaxed_by_dft": {"cubic_cell_side_angstrom": 10.725, "positions_angstrom": {"O": [[1.351, 5.502, 3.64], [8.817, 10.037, 6.973], [5.272, 4.805, 5.635], [8.363, 1.868, 0.039], [0.421, 10.186, 3.649], [8.4, 6.754, 0.732], [3.664, 1.103, 8.976], [4.619, 10.416, 2.477], [9.348, 0.802, 4.668], [1.245, 3.207, 7.638], [4.186, 7.356, 9.35], [9.468, 5.086, 3.344], [1.807, 8.071, 10.215], [4.478, 7.024, 6.716], [3.753, 6.353, 4.177], [5.006, 1.839, 4.802], [4.502, 2.793, 7.25], [8.629, 7.772, 3.129], [7.233, 0.154, 9.083], [6.867, 0.872, 3.323], [6.266, 6.051, 8.474], [3.506, 0.468, 6.451], [8.766, 5.291, 9.204], [6.791, 9.262, 1.742], [2.963, 9.384, 8.301], [2.369, 6.654, 1.604], [6.102, 8.655, 8.117], [2.112, 9.946, 1.776], [10.706, 2.03, 9.614], [7.274, 1.181, 6.003], [7.763, 4.862, 6.757], [9.746, 1.749, 7.117], [7.163, 3.335, 4.588], [1.94, 8.082, 3.694], [6.147, 0.841, 0.749], [0.127, 6.169, 10.72], [0.319, 4.084, 5.449], [2.594, 2.7, 5.411], [3.745, 3.598, 9.757], [10.245, 1.753, 2.322], [9.968, 6.569, 5.105], [7.275, 6.022, 4.512], [0.232, 8.219, 1.655], [1.27, 0.589, 7.867], [6.026, 2.408, 9.411], [9.265, 4.251, 0.743], [8.68, 8.987, 10.175], [1.094, 3.419, 0.835], [2.674, 5.137, 6.307], [3.931, 9.609, 0.03], [3.269, 1.367, 1.0], [9.145, 10.249, 2.118], [3.701, 4.117, 2.021], [8.384, 7.402, 7.795]], "Si": [[9.293, 5.669, 10.692], [4.512, 2.496, 8.844], [6.864, 4.72, 5.392], [1.146, 7.21, 0.664], [10.703, 5.258, 4.413], [3.516, 10.529, 1.298], [6.165, 0.011, 2.127], [4.029, 5.835, 5.702], [8.833, 0.756, 6.21], [2.449, 6.596, 3.254], [2.841, 0.2, 7.899], [5.245, 7.261, 8.131], [3.922, 1.958, 5.965], [8.737, 6.441, 3.991], [1.169, 9.115, 2.748], [0.346, 1.905, 8.051], [7.829, 5.891, 8.025], [3.232, 8.608, 9.688], [9.925, 0.43, 3.214], [1.727, 3.814, 6.208], [6.605, 1.806, 4.652], [6.971, 1.321, 10.16]], "Ta": [[7.909, 9.191, 8.429], [2.957, 3.204, 0.747], [10.058, 2.593, 0.604], [8.502, 8.602, 1.389]]}}, "run_times": ["a learned potential's quench at 7 K/ps in LAMMPS, 4 melts to a run, 4 runs (399 to 400 atoms): 3,918 to 4,091 s each on 4 vCPUs (AMD EPYC).", "a learned potential's quench of 6 small cells in LAMMPS (79 atoms): 234 s on 4 vCPUs (AMD EPYC).", "r²SCAN relaxation, 6 runs (79 to 80 atoms): 27 to 50 s each on 16 vCPUs (AMD EPYC, Intel Xeon).", "r²SCAN single point, 6 runs (79 to 80 atoms): 5 to 23 s each on 16 vCPUs (AMD EPYC, Intel Xeon).", "HSE06 single point, 6 runs (79 to 80 atoms): 12 to 24 s each on 16 vCPUs (AMD EPYC)."]}